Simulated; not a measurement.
{"property": "how strain changes a point defect's energies", "host": "rock-salt MgO", "formula": "MgO", "defect": "Sc on a site of Mg paired with Sc on a site of Mg", "symbol": "Sc_Mg–Sc_Mg", "method": "Plane-wave PAW DFT, in a supercell of 160 sites with one k-point away from Γ, Gaussian smearing of 0.01 eV and no symmetry, at 0 K and without vibrations, dispersion or spin–orbit coupling. Each charge starts from its own lowest site, structure and spin, which a search of many sites, rebonded shapes and random moves had found in r²SCAN and HSE06, without strain and with an older build. HSE06 relaxed the atoms to 0.005 eV/Å without strain, and to 0.01 at each strain of the series. DD-r²SCAN and r²SCAN each moved the atoms again, without strain. Each method has its own lattice and elastic constants, and its cutoff's middle is 510 eV in HSE06, 570 eV in DD-r²SCAN and 570 eV in r²SCAN. DD-r²SCAN is a dielectric-dependent global hybrid on r²SCAN, whose 33.3% of exact exchange is the inverse of r²SCAN's optical permittivity. G₀W₀ gives only the slope of the host's gap, on r²SCAN's orbitals and lattice and among 6×6×6 k-points. Each relaxed cell was searched for lower electronic states, with an open shell's net spin held. A strained one starts from the unstrained structure and magnetic order, so another form may come lower under strain. Dipoles come from the stress less the perfect supercell's, averaged over the defect's own symmetry. Charged formation energies have Kumagai and Oba's correction, with r²SCAN's static permittivity and its slope in the strain. Their dipoles take the band edge's own slope, in place of the program's estimated offset.", "known_error": "Against measurements, and as a share of their mean size, HSE06 missed the volumes of 12 dopants in Si, Ge, GaAs and diamond by 20% on average, the pressure shifts of 16 levels in Si, Ge, GaAs and InP by 19%, and the traceless dipoles of 6 defects in Si and diamond by 26%, with every clear sign right. Most of those levels' shifts are largely the band's own. No other host was checked, and so no oxide or nitride.", "definitions": "Strain and stress are positive in tension. The conventional cell's a lies along x and its b in the plane of x and y, and tensors are listed as xx, yy, zz, yz, xz and xy. The elastic dipole is minus the formation energy's slope in the strain, with the atoms' chemical potentials fixed. The relaxation volume is that energy's slope in the pressure, where 1 Å³ is 6.24 meV/GPa. It's the crystal's change of volume at a fixed number of sites. An atom's listed neighbours are only its nearest, and may leave out bonds that are over about a tenth longer. A charged defect's values depend on where its electrons go, and have the Fermi level tied to the valence band's top unless they name the conduction band. Where a strain splits either edge, dipoles and slopes take its mean, while the series takes the highest valence state and the lowest conduction one. Under biaxial strain the crystal is a film on the named plane with a free face, and under uniaxial stress a bar along the named direction with free sides, both by linear elasticity. Slopes are for the printed orientation under each equivalent plane or direction. The series takes at each sign the one that lowers the energy most, as if the defect could turn. Each charge is oriented and turned by itself, so the difference of two charges' printed slopes needn't be a level's.", "notes": ["At the charge +2: In the search this pair lay above its separated parts at every Fermi level, so it isn't bound, and would last only while they can't move.", "All the methods share a supercell and k-point that needn't have the host's symmetry. Where an unpaired electron has nearly equal orbitals to choose from, that can pick one or turn the dipole."], "host_crystal": {"space_group": "Fm-3m", "a_b_c_Å": {"HSE06": [4.202, 4.202, 4.202], "DD-r²SCAN": [4.166, 4.166, 4.166], "r²SCAN": [4.204, 4.204, 4.204]}, "volume_per_atom_Å3": {"HSE06": 9.27, "DD-r²SCAN": 9.04, "r²SCAN": 9.29}, "bulk_modulus_GPa": {"HSE06": 167, "DD-r²SCAN": 181, "r²SCAN": 167}, "elastic_constants_in_HSE06_GPa": {"C11": 306, "C12": 97, "C44": 155}, "band_gap_eV": {"HSE06": 6.55, "DD-r²SCAN": 8.94, "r²SCAN": 5.69}, "gap_under_pressure_meV_per_GPa": {"HSE06": 64.5, "DD-r²SCAN": 64.7, "r²SCAN": 61.2, "G₀W₀": 73.0}, "dipole_to_add_per_unit_charge_for_the_conduction_band_in_HSE06_eV": [10.8, 10.8, 10.8, 0.0, 0.0, 0.0]}, "states": [{"charge": 2, "net_spin_μB": 0, "structure_in_HSE06": {"point_group_within_0.1_Å": "mmm", "in_words": "One Sc has 6 O at 2.06 to 2.13 Å and 1 Mg at 2.98 Å, and lies on a site of Mg, which in the perfect crystal has 6 neighbours at a mean 2.10 Å. A second has the same distances.", "nearest_atoms_Å": ["Sc 0.00 -1.09 1.09", "Sc 0.00 1.09 -1.09", "O 0.00 -1.05 3.15", "O 0.00 1.05 -3.15", "O 0.00 3.15 -1.05", "O 0.00 -3.15 1.05", "O -2.09 1.05 -1.05", "O 2.09 1.05 -1.05", "O -2.09 -1.05 1.05", "O 2.09 -1.05 1.05", "O 0.00 -1.04 -1.04", "O 0.00 1.04 1.04", "Mg 0.00 -3.20 3.20", "Mg 0.00 3.20 -3.20"]}, "Bader_charges_and_volumes_in_HSE06": "Sc +2.09 e and 7.8 Å³; Sc +2.09 e and 7.8 Å³; the perfect host's Mg +1.74 e and 4.5 Å³; the perfect host's O -1.74 e and 14.1 Å³", "elastic_dipole_eV": {"HSE06": [10.8, 11.0, 11.0, -0.3, 0.0, 0.0], "DD-r²SCAN": [12.1, 12.3, 12.3, -0.3, 0.0, 0.0], "r²SCAN": [11.3, 11.4, 11.4, -0.3, 0.0, 0.0]}, "relaxation_volume_Å3": {"HSE06": 10.5, "DD-r²SCAN": 10.9, "r²SCAN": 10.9}, "relaxation_volume_with_the_Fermi_level_at_the_conduction_band_Å3": {"HSE06": 31.2, "DD-r²SCAN": 31.6, "r²SCAN": 30.5}, "slopes_of_the_formation_energy": {"meV_per_%_of_biaxial_strain": {"(0 0 1), (0 1 0)": {"HSE06": -148, "DD-r²SCAN": -171, "r²SCAN": -157}, "(1 0 0)": {"HSE06": -151, "DD-r²SCAN": -173, "r²SCAN": -159}}, "meV_per_%_of_strain_under_uniaxial_stress": {"[1 1 0], [1 -1 0], [1 0 -1], [1 0 1]": {"HSE06": -71, "DD-r²SCAN": -80, "r²SCAN": -74}, "[0 1 1]": {"HSE06": -69, "DD-r²SCAN": -78, "r²SCAN": -73}, "[0 1 -1]": {"HSE06": -75, "DD-r²SCAN": -85, "r²SCAN": -79}}}}, {"charge": 1, "net_spin_μB": 1, "structure_in_HSE06": {"point_group_within_0.04_Å": "mmm", "in_words": "One Sc has 6 O at 2.11 to 2.17 Å, 1 Sc at 2.86 Å and 11 Mg at 3.01 to 3.05 Å, and lies on a site of Mg, which in the perfect crystal has 6 neighbours at a mean 2.10 Å. A second has the same distances. The largest moments, in μB, are 0.38 on Sc and 0.38 on Sc.", "nearest_atoms_Å": ["Sc -1.01 -1.01 0.00", "Sc 1.01 1.01 0.00", "O 1.04 1.04 2.11", "O -1.04 -1.04 2.11", "O -1.04 -1.04 -2.11", "O 1.04 1.04 -2.11", "O -1.14 1.14 0.00", "O 1.14 -1.14 0.00", "O -3.18 -1.05 0.00", "O 1.05 3.18 0.00", "O -1.05 -3.18 0.00", "O 3.18 1.05 0.00", "Mg -1.09 1.09 -2.16", "Mg -1.09 1.09 2.16", "Mg 1.09 -1.09 2.16", "Mg 1.09 -1.09 -2.16", "Mg -1.08 3.20 0.00", "Mg -3.20 1.08 0.00", "Mg 1.08 -3.20 0.00", "Mg 3.20 -1.08 0.00"]}, "Bader_charges_and_volumes_in_HSE06": "Sc +1.83 e and 8.6 Å³; Sc +1.83 e and 8.6 Å³", "elastic_dipole_eV": {"HSE06": [10.3, 10.3, 9.2, 0.0, 0.0, -2.4], "DD-r²SCAN": [11.6, 11.6, 10.6, 0.0, 0.0, -2.9], "r²SCAN": [10.7, 10.7, 9.5, 0.0, 0.0, -2.4]}, "relaxation_volume_Å3": {"HSE06": 9.5, "DD-r²SCAN": 10.0, "r²SCAN": 9.9}, "relaxation_volume_with_the_Fermi_level_at_the_conduction_band_Å3": {"HSE06": 19.9, "DD-r²SCAN": 20.4, "r²SCAN": 19.7}, "slopes_of_the_formation_energy": {"meV_per_%_of_biaxial_strain": {"(0 0 1)": {"HSE06": -147, "DD-r²SCAN": -169, "r²SCAN": -156}, "(0 1 0), (1 0 0)": {"HSE06": -129, "DD-r²SCAN": -152, "r²SCAN": -136}}, "meV_per_%_of_strain_under_uniaxial_stress": {"[1 1 0]": {"HSE06": -45, "DD-r²SCAN": -49, "r²SCAN": -49}, "[1 -1 0]": {"HSE06": -95, "DD-r²SCAN": -110, "r²SCAN": -100}, "[1 0 -1], [0 1 1], [1 0 1], [0 1 -1]": {"HSE06": -62, "DD-r²SCAN": -71, "r²SCAN": -65}}}}, {"charge": 0, "net_spin_μB": 2, "structure_in_HSE06": {"point_group_within_0.04_Å": "mmm", "in_words": "One Sc has 6 O at 2.16 to 2.25 Å, 1 Sc at 2.66 Å and 11 Mg at 2.94 to 3.11 Å, and lies 0.15 Å from a site of Mg, which in the perfect crystal has 6 neighbours at a mean 2.10 Å. A second has the same distances. The largest moments, in μB, are 0.72 on Sc and 0.72 on Sc.", "nearest_atoms_Å": ["Sc -0.94 -0.94 0.00", "Sc 0.94 0.94 0.00", "O -1.21 1.21 0.00", "O 1.21 -1.21 0.00", "O 1.06 1.06 2.17", "O -1.06 -1.06 2.17", "O -1.06 -1.06 -2.17", "O 1.06 1.06 -2.17", "O -3.19 -1.03 0.00", "O 1.03 3.19 0.00", "O -1.03 -3.19 0.00", "O 3.19 1.03 0.00", "Mg -1.07 1.07 -2.14", "Mg -1.08 1.07 2.14", "Mg 1.07 -1.07 2.14", "Mg 1.08 -1.07 -2.14", "Mg -1.08 3.21 0.00", "Mg -3.21 1.08 0.00", "Mg 1.08 -3.21 0.00", "Mg 3.21 -1.08 0.00"]}, "Bader_charges_and_volumes_in_HSE06": "Sc +1.54 e and 9.6 Å³; Sc +1.54 e and 9.6 Å³", "elastic_dipole_eV": {"HSE06": [11.1, 11.1, 11.6, 0.0, 0.0, -4.0], "DD-r²SCAN": [12.4, 12.4, 13.1, 0.0, 0.0, -4.4], "r²SCAN": [11.3, 11.3, 11.8, 0.0, 0.0, -3.9]}, "relaxation_volume_Å3": {"HSE06": 10.8, "DD-r²SCAN": 11.2, "r²SCAN": 11.0}, "slopes_of_the_formation_energy": {"meV_per_%_of_biaxial_strain": {"(0 0 1)": {"HSE06": -147, "DD-r²SCAN": -170, "r²SCAN": -154}, "(0 1 0), (1 0 0)": {"HSE06": -156, "DD-r²SCAN": -181, "r²SCAN": -162}}, "meV_per_%_of_strain_under_uniaxial_stress": {"[1 1 0]": {"HSE06": -29, "DD-r²SCAN": -33, "r²SCAN": -32}, "[1 -1 0]": {"HSE06": -112, "DD-r²SCAN": -127, "r²SCAN": -114}, "[1 0 -1], [0 1 1], [1 0 1], [0 1 -1]": {"HSE06": -75, "DD-r²SCAN": -85, "r²SCAN": -77}}}}], "levels": [{"transition": "(+2/+1)", "above_the_valence_band_eV": {"HSE06": 5.13, "DD-r²SCAN": 6.33, "r²SCAN": 4.24}, "growth_of_its_distance_from_the_valence_band_meV_per_GPa": {"HSE06": -6, "DD-r²SCAN": -5, "r²SCAN": -6}, "growth_of_its_distance_from_the_conduction_band_meV_per_GPa": {"HSE06": 70, "DD-r²SCAN": 70, "r²SCAN": 68}}, {"transition": "(+1/0)", "above_the_valence_band_eV": {"HSE06": 6.05, "DD-r²SCAN": 7.29, "r²SCAN": 5.15}, "growth_of_its_distance_from_the_valence_band_meV_per_GPa": {"HSE06": 8, "DD-r²SCAN": 8, "r²SCAN": 7}, "growth_of_its_distance_from_the_conduction_band_meV_per_GPa": {"HSE06": 57, "DD-r²SCAN": 57, "r²SCAN": 54}}], "agreement_of_the_methods": "Each of the defect's volumes and slopes has 3 methods. Of the 24 that aren't close to zero, they agree on every sign, and their range is a median 12% of the largest size. They agree on the order of the charges' volumes.", "series_in_HSE06": {"hydrostatic_pressure": {"volume_change_%": [-1.5, 0.0, 1.5], "pressure_GPa": [2.59, 0.0, -2.42], "band_gap_eV": [6.718, 6.554, 6.395], "charge_+2": {"change_in_formation_energy_meV": [168, 0, -157], "the_same_at_the_conduction_band_meV": [495, 0, -476], "mean_distance_from_Sc_to_its_6_nearest_O_Å": [2.083, 2.091, 2.099]}, "charge_+1": {"change_in_formation_energy_meV": [152, 0, -144], "the_same_at_the_conduction_band_meV": [316, 0, -304], "mean_distance_from_Sc_to_its_6_nearest_O_Å": [2.133, 2.142, 2.151]}, "charge_0": {"change_in_formation_energy_meV": [173, 0, -165], "mean_distance_from_Sc_to_its_6_nearest_O_Å": [2.184, 2.195, 2.204]}, "(+2/+1)_above_the_valence_band_eV": [5.11, 5.126, 5.139], "(+1/0)_above_the_valence_band_eV": [6.075, 6.055, 6.034]}, "biaxial_strain_on_(0 0 1)_unless_another_is_named": {"strain_%": [-2.0, -1.0, 0.0, 1.0, 2.0], "stress_GPa": [-7.76, -3.63, 0.0, 3.2, 6.02], "volume_change_per_unit_strain": 1.36, "band_gap_eV": [6.792, 6.671, 6.554, 6.392, 6.232], "rise_of_the_valence_top_beyond_its_mean_slope_meV": [51, 29, 0, 15, 28], "charge_+2": {"plane": ["(0 0 1)", "(0 0 1)", null, "(1 0 0)", "(1 0 0)"], "change_in_formation_energy_meV": [424, 210, 0, -113, -217], "the_same_at_the_conduction_band_meV": [899, 443, 0, -438, -862], "mean_distance_from_Sc_to_its_6_nearest_O_Å": [2.077, 2.084, 2.091, 2.098, 2.104]}, "charge_+1": {"plane": ["(0 1 0)", "(0 1 0)", null, "(0 0 1)", "(0 0 1)"], "change_in_formation_energy_meV": [353, 168, 0, -122, -228], "the_same_at_the_conduction_band_meV": [590, 285, 0, -285, -551], "mean_distance_from_Sc_to_its_6_nearest_O_Å": [2.126, 2.134, 2.142, 2.151, 2.159]}, "charge_0": {"plane": ["(0 0 1)", "(0 0 1)", null, "(0 1 0)", "(0 1 0)"], "change_in_formation_energy_meV": [338, 158, 0, -147, -277], "mean_distance_from_Sc_to_its_6_nearest_O_Å": [2.176, 2.185, 2.195, 2.204, 2.213]}, "(+2/+1)_above_the_valence_band_eV": [5.054, 5.084, 5.126, 5.116, 5.115], "(+1/0)_above_the_valence_band_eV": [6.041, 6.045, 6.055, 6.03, 6.007]}, "uniaxial_stress_along_[1 1 0]_unless_another_is_named": {"strain_%": [-1.0, 0.0, 1.0], "stress_GPa": [-3.36, 0.0, 3.15], "volume_change_per_unit_strain": 0.65, "band_gap_eV": [6.59, 6.554, 6.438], "rise_of_the_valence_top_beyond_its_mean_slope_meV": [33, 0, 45], "charge_+2": {"direction": ["[0 1 1]", null, "[0 1 -1]"], "change_in_formation_energy_meV": [135, 0, 18], "the_same_at_the_conduction_band_meV": [206, 0, -215], "mean_distance_from_Sc_to_its_6_nearest_O_Å": [2.088, 2.091, 2.095]}, "charge_+1": {"direction": ["[1 1 0]", null, "[1 -1 0]"], "change_in_formation_energy_meV": [79, 0, -48], "the_same_at_the_conduction_band_meV": [114, 0, -165], "mean_distance_from_Sc_to_its_6_nearest_O_Å": [2.138, 2.142, 2.146]}, "charge_0": {"direction": ["[1 1 0]", null, "[1 -1 0]"], "change_in_formation_energy_meV": [30, 0, -109], "mean_distance_from_Sc_to_its_6_nearest_O_Å": [2.19, 2.195, 2.199]}, "(+2/+1)_above_the_valence_band_eV": [5.069, 5.126, 5.059], "(+1/0)_above_the_valence_band_eV": [6.006, 6.055, 5.994]}}, "run_times": ["HSE06 relaxation and search for lower states of the perfect supercell, in the DFT code (160 atoms): 27 s on one H100.", "HSE06 relaxation and search for lower states, in the DFT code, 3 runs (160 atoms): 30 to 38 s each on one H100.", "HSE06 relaxations and searches for lower states under strain of the perfect supercell, in the DFT code, 2 runs (160 atoms): 40 to 42 s each on one H100.", "HSE06 relaxations and searches for lower states under strain of the perfect supercell, in the DFT code, 6 runs (160 atoms): 38 to 85 s each on one H200.", "HSE06 relaxations and searches for lower states under strain, in the DFT code, 3 runs (160 atoms): 159 to 179 s each on one H100.", "DD-r²SCAN relaxation and search for lower states of the perfect supercell, in the DFT code (160 atoms): 33 s on one H200.", "DD-r²SCAN relaxation and search for lower states, in the DFT code, 3 runs (160 atoms): 41 to 54 s each on one H100.", "r²SCAN relaxation and search for lower states of the perfect supercell, in the DFT code (160 atoms): 104 s on 8 vCPUs (AMD EPYC).", "r²SCAN relaxation and search for lower states, in the DFT code, 3 runs (160 atoms): 245 to 340 s each on 8 vCPUs (AMD EPYC 9755)."]}